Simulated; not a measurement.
{"title": "F dissolved in ordered TiTaN₂, between its sites and at its vacancies", "series": ["F in conducting nitrides, at vacancies", "F in conducting nitrides, between the sites", "Light impurities in ordered TiTaN₂, at N vacancies", "Light impurities in ordered TiTaN₂, at Ta vacancies", "Light impurities in ordered TiTaN₂, at Ti vacancies", "Light impurities in ordered TiTaN₂, between the sites"], "method": "Plane-wave PAW DFT in VASP 6.6.1, in a neutral periodic cell of the ideal crystal, of fixed size, with no spin–orbit coupling. The supercells have no spin, though PBEsol tested the guest's main structures for a moment. The learned potentials PET-OMat-S 1.0 and PET-MAD-S 1.6 proposed structures and shaped the optimiser's steps, and give none of the values. r²SCAN relaxed them with quicker settings: a coarse 2×2×2 k-mesh, a smearing of 0.2 eV, a cutoff of 400 eV, and softer PAW datasets, some with fewer semicore shells. Those also gave the guest's force constants, by central differences with the host held still. Its final energies are single points at 500 eV, with the recommended or harder datasets, on a 5×5×5 mesh in the coarse mesh's density (Harris's energy), extrapolated from a smearing of 0.1 eV to none. For those each structure was given any symmetry that it had within 0.1 Å, and stretched to those datasets' lattice, which was relaxed at 800 eV. r²SCAN+rVV10, PBEsol and RPBE gave single points at those structures on the coarse mesh, stretched to each one's own lattice (for r²SCAN+rVV10 only to first order, by the pressure), and take r²SCAN's correction for the mesh and its force constants. Each relaxed its own gases and elements.", "search": "Each potential relaxed the guest from starts all over the crystal and within 2.8 Å of each vacancy, and shook the lowest forms. Forms with a neighbour of another element in the vacancy, and the guest at that neighbour's site, were also sought. r²SCAN screened the unlike low ones by single points, and relaxed the likeliest. A lower form can be missed, and the guest meets no other defect or guest. Twenty random cases were searched again, harder and from another seed but with the same potentials. They gave no lower interstitial, and one trap that was 0.04 eV lower. ", "definitions": "A solution energy is that of putting one guest atom in the crystal, in the lowest form found, and is positive where that costs energy. It's static unless it has the zero-point energies, of the guest and the gas alone. At a vacancy the guest may take the empty site or lie beside it, and the removed atom joins its own pure element (N₂ gas; body-centred cubic Ta; hexagonal close-packed Ti), so those energies are lower in a crystal that is poor in that element, and the sites are not for one equilibrium. A binding energy is that gained when an interstitial guest meets a vacancy that is already there. A solubility is the guests per host atom in equilibrium with 1 bar of each named gas, for an ideal gas and guests that don't meet. Above about −2 it only says how far the guest's activity must fall for the solution to be dilute, and any compound that the guest forms with the host would cap it. Values at a temperature count the guest's own harmonic vibrations and its equivalent places, but not the host's vibrations, expansion, melting or changes of phase, which can be worth a decade or two. A relaxation volume is the defect's swelling of the crystal at a fixed shape: the rise in the cell's pressure times its volume, over the bulk modulus for an even scaling of the perfect crystal. A free crystal's can differ much where the crystal is anisotropic or its atoms shift under pressure, and a small one even in sign. The strain energy is roughly what the even swelling would release, and hasn't been taken off.", "known_errors": "We found no sound measurement for this sort of guest and host, so these values are unchecked. In tests, a still finer mesh moved solution and binding energies by up to 0.07 eV (6%) in eight cases, harder datasets at 600 eV by up to 0.04 eV (1%) in six, and a self-consistent density moved five solution energies by up to 0.03 eV (1%). Seventeen metals' vacancies were within 3% of a second program's. The fine mesh's own correction can be 0.6 eV (20 to 60%), so the other methods, which borrow it, aren't wholly independent. The cell's size wasn't tested. Relaxation volumes come from the coarse mesh, and were up to 12% off for five interstitials, and probably about 20% for copper's vacancy, though one doubtful test gave 50%.", "doubts": ["Some of these results are doubtful; see the notes after them."], "host": {"name": "ordered TiTaN₂", "structure": "rock salt with its two metals in the γ-LiFeO₂ order, as a model of the random alloy", "space_group": "I4_1/amd (141)", "r²SCAN lattice constants, Å": [4.325, 4.325, 8.662], "r²SCAN bulk modulus, under a uniform stretch with no relaxation, GPa": 323, "supercell": "128 sites, about 12 Å or more from their images", "formation energy, eV per atom": {"r²SCAN": -1.48, "r²SCAN+rVV10": -1.56, "PBEsol": -1.53, "RPBE": -1.12}, "r²SCAN mean Bader charges, e": {"Ti": 1.72, "Ta": 2.0, "N": -1.86}}, "forms": {"as an interstitial": {"solution energy, eV": {"from F₂ gas": {"static": {"r²SCAN": 1.09, "r²SCAN+rVV10": 1.14, "PBEsol": 2.14, "RPBE": 1.85}, "with zero-point energies": {"r²SCAN": 1.14, "r²SCAN+rVV10": 1.18, "PBEsol": 2.19, "RPBE": 1.9}}, "from HF, leaving H₂": {"static": {"r²SCAN": 3.92, "r²SCAN+rVV10": 3.96, "PBEsol": 4.94, "RPBE": 4.55}, "with zero-point energies": {"r²SCAN": 3.88, "r²SCAN+rVV10": 3.92, "PBEsol": 4.9, "RPBE": 4.52}}}, "agreement": "r²SCAN, r²SCAN+rVV10, PBEsol and RPBE put the static solution energy from F₂ gas from 1.09 to 2.14 eV, a spread of 96% of r²SCAN's value.", "log₁₀ of the solubility in this form": {"under F₂": {"100 °C": {"r²SCAN": -19.5, "r²SCAN+rVV10": -20.1, "PBEsol": -33.6, "RPBE": -29.6}, "400 °C": {"r²SCAN": -12.7, "r²SCAN+rVV10": -13.0, "PBEsol": -20.4, "RPBE": -18.2}, "800 °C": {"r²SCAN": -9.4, "r²SCAN+rVV10": -9.6, "PBEsol": -14.2, "RPBE": -12.8}}, "under HF and H₂": {"100 °C": {"r²SCAN": -56.9, "r²SCAN+rVV10": -57.4, "PBEsol": -70.7, "RPBE": -65.3}, "400 °C": {"r²SCAN": -33.5, "r²SCAN+rVV10": -33.8, "PBEsol": -41.1, "RPBE": -38.1}, "800 °C": {"r²SCAN": -22.6, "r²SCAN+rVV10": -22.8, "PBEsol": -27.3, "RPBE": -25.4}}}, "r²SCAN's lowest form": {"form": "The guest lies 0.74 Å from the nearest site, which is one of N. Site with no atom of its own within 0.7 Å: N (0.7 Å from the guest). An atom of N (2.2 Å from the guest) lies off the sites, or shares one.", "guest's nearest atoms' distances, Å": {"Ti": [2.04], "Ta": [2.11, 2.11], "N": [2.16, 2.5, 2.5, 2.55]}, "guest's Bader charge, e": -0.83, "guest's Bader volume, Å³": 8.6, "quanta of the guest's vibrations, meV": [49, 50, 59], "relaxation volume, Å³": 15.3, "strain energy of the fixed cell, eV": 0.18, "atoms around the guest (x y z from it, Å)": "Ti 1.97 -0.40 -0.39; Ta -0.44 2.03 -0.37; Ta -0.44 -0.37 2.03; N -1.32 -1.18 -1.24; N 1.73 -0.38 1.76; N 1.71 1.79 -0.38; N -0.48 1.77 1.78; Ta -0.48 -2.74 -0.37; Ti -0.47 -0.37 -2.76; Ti -2.83 -0.38 -0.36; N 1.62 -0.39 -2.49; Ti 1.67 1.77 1.79; N 1.63 -2.52 -0.40; N -0.44 -2.52 1.74; N -0.48 1.71 -2.54; N -2.59 1.71 -0.43; N -2.60 -0.41 1.71"}, "other low forms": [{"static energy over that form, eV": {"r²SCAN": 0.11, "r²SCAN+rVV10": 0.11, "PBEsol": -0.06, "RPBE": -0.02}, "in r²SCAN": {"form": "The guest lies 0.78 Å from the nearest site, which is one of N. Site with no atom of its own within 0.7 Å: N (0.8 Å from the guest). An atom of N (2.2 Å from the guest) lies off the sites, or shares one.", "guest's nearest atoms' distances, Å": {"Ti": [2.03, 2.04], "Ta": [2.12], "N": [2.17, 2.46, 2.5, 2.51]}, "guest's Bader charge, e": -0.83, "guest's Bader volume, Å³": 8.6, "quanta of the guest's vibrations, meV": [49, 51, 58], "relaxation volume, Å³": 15.4, "strain energy of the fixed cell, eV": 0.18, "atoms around the guest (x y z from it, Å)": "Ti 0.53 0.39 1.92; Ti -1.93 0.37 -0.53; Ta 0.48 -2.00 -0.51; N 1.35 1.16 -1.25; N -1.72 0.39 1.70; N -1.68 -1.78 -0.51; N 0.48 -1.79 1.69; Ta 0.46 2.76 -0.54; Ta 0.49 0.37 -2.85; Ti 2.86 0.28 -0.52; Ta -1.69 -1.80 1.67; N 0.48 2.51 1.61; N -1.64 2.50 -0.49; N 2.64 0.44 1.54; N -1.63 0.39 -2.65; N 2.65 -1.75 -0.51; N 0.51 -1.73 -2.67"}}]}, "at the N vacancy": {"lone vacancy's formation energy, eV": {"r²SCAN": 1.75, "r²SCAN+rVV10": 1.96, "PBEsol": 2.63, "RPBE": 1.52}, "solution energy, with the making of the vacancy, eV": {"from F₂ gas": {"static": {"r²SCAN": -0.38, "r²SCAN+rVV10": -0.24, "PBEsol": 0.23, "RPBE": -0.34}, "with zero-point energies": {"r²SCAN": -0.38, "r²SCAN+rVV10": -0.24, "PBEsol": 0.24, "RPBE": -0.33}}, "from HF, leaving H₂": {"static": {"r²SCAN": 2.44, "r²SCAN+rVV10": 2.58, "PBEsol": 3.03, "RPBE": 2.36}, "with zero-point energies": {"r²SCAN": 2.37, "r²SCAN+rVV10": 2.5, "PBEsol": 2.96, "RPBE": 2.29}}}, "binding energy, eV": {"static": {"r²SCAN": 3.23, "r²SCAN+rVV10": 3.34, "PBEsol": 4.54, "RPBE": 3.71}, "with zero-point energies": {"r²SCAN": 3.27, "r²SCAN+rVV10": 3.38, "PBEsol": 4.58, "RPBE": 3.75}}, "agreement": "r²SCAN, r²SCAN+rVV10, PBEsol and RPBE put the static binding energy from 3.23 to 4.54 eV, a spread of 41% of r²SCAN's value.", "log₁₀ of the vacancies per host atom that would trap half of the guests": {"100 °C": {"r²SCAN": -44.3, "r²SCAN+rVV10": -45.8, "PBEsol": -62.0, "RPBE": -50.7}, "400 °C": {"r²SCAN": -24.8, "r²SCAN+rVV10": -25.6, "PBEsol": -34.5, "RPBE": -28.2}, "800 °C": {"r²SCAN": -15.7, "r²SCAN+rVV10": -16.2, "PBEsol": -21.8, "RPBE": -17.8}}, "in r²SCAN": {"form": "The guest is on a site of N, 0.04 Å from its centre.", "guest's nearest atoms' distances, Å": {"Ta": [2.4, 2.41, 2.41], "Ti": [2.42, 2.42, 2.42], "N": [2.95, 2.95, 2.95, 2.95, 2.98, 2.98, 2.98, 2.98, 3.03, 3.03, 3.03, 3.03]}, "guest's Bader charge, e": -0.9, "guest's Bader volume, Å³": 10.3, "quanta of the guest's vibrations, meV": [25, 26, 27], "relaxation volume, Å³": 5.4, "strain energy of the fixed cell, eV": 0.02, "atoms around the guest (x y z from it, Å)": "Ta 0.00 0.00 -2.40; Ta -2.41 0.00 0.00; Ta 2.41 0.00 0.00; Ti 0.00 2.42 0.00; Ti 0.00 -2.42 0.00; Ti 0.00 0.00 2.42; N 0.00 2.10 -2.07; N 0.00 -2.10 -2.07; N 0.00 -2.09 2.09; N 0.00 2.09 2.09; N -2.12 -2.10 0.01; N 2.12 2.10 0.01; N 2.12 -2.10 0.01; N -2.12 2.10 0.01; N 2.12 0.00 2.16; N -2.12 0.00 2.16; N -2.14 0.00 -2.14; N 2.14 0.00 -2.14"}}, "at the Ta vacancy": {"lone vacancy's formation energy, eV": {"r²SCAN": -0.79, "r²SCAN+rVV10": -0.57, "PBEsol": 0.64, "RPBE": -0.42}, "solution energy, with the making of the vacancy, eV": {"from F₂ gas": {"static": {"r²SCAN": -1.2, "r²SCAN+rVV10": -1.1, "PBEsol": 0.7, "RPBE": -0.07}, "with zero-point energies": {"r²SCAN": -1.15, "r²SCAN+rVV10": -1.05, "PBEsol": 0.75, "RPBE": -0.02}}, "from HF, leaving H₂": {"static": {"r²SCAN": 1.63, "r²SCAN+rVV10": 1.72, "PBEsol": 3.5, "RPBE": 2.63}, "with zero-point energies": {"r²SCAN": 1.59, "r²SCAN+rVV10": 1.68, "PBEsol": 3.46, "RPBE": 2.59}}}, "binding energy, eV": {"static": {"r²SCAN": 1.5, "r²SCAN+rVV10": 1.67, "PBEsol": 2.08, "RPBE": 1.5}, "with zero-point energies": {"r²SCAN": 1.5, "r²SCAN+rVV10": 1.67, "PBEsol": 2.08, "RPBE": 1.51}}, "agreement": "r²SCAN, r²SCAN+rVV10, PBEsol and RPBE put the static binding energy from 1.50 to 2.08 eV, a spread of 39% of r²SCAN's value.", "log₁₀ of the vacancies per host atom that would trap half of the guests": {"100 °C": {"r²SCAN": -20.3, "r²SCAN+rVV10": -22.6, "PBEsol": -28.1, "RPBE": -20.2}, "400 °C": {"r²SCAN": -11.2, "r²SCAN+rVV10": -12.5, "PBEsol": -15.5, "RPBE": -11.1}, "800 °C": {"r²SCAN": -7.0, "r²SCAN+rVV10": -7.8, "PBEsol": -9.7, "RPBE": -6.9}}, "the lone vacancy, in r²SCAN": "Its lowest form found isn't the plain one. Site with no atom of its own within 0.7 Å: Ti (3.1 Å from the emptied site). An atom of Ti (0.1 Å from the emptied site) stands on a site of Ta.", "in r²SCAN": {"form": "The guest lies 0.9 Å from the nearest site, which is one of Ti. Site with no atom of its own within 0.7 Å: Ti (0.9 Å from the guest). An atom of Ti (3.2 Å from the guest) stands on a site of Ta.", "guest's nearest atoms' distances, Å": {"N": [2.16, 2.17, 2.18, 2.75, 2.78, 2.78], "Ta": [2.16, 2.22], "Ti": [2.19]}, "guest's Bader charge, e": -0.73, "guest's Bader volume, Å³": 8.6, "quanta of the guest's vibrations, meV": [34, 57, 61], "relaxation volume, Å³": 1.7, "strain energy of the fixed cell, eV": 0.0, "atoms around the guest (x y z from it, Å)": "N -0.60 -0.62 -1.98; Ta 1.47 1.47 0.57; N -0.60 2.00 0.58; N 2.00 -0.61 0.61; Ti -0.58 1.44 -1.54; Ta 1.51 -0.56 -1.52; N -0.52 -0.54 2.65; N 1.59 1.62 -1.61; N -2.69 -0.51 0.49; N -0.53 -2.72 0.48; Ti -0.51 -2.61 -1.60; Ta -2.66 1.54 0.51; Ti 1.59 -0.51 2.65; Ta -0.51 1.54 2.69; Ta 1.59 -2.67 0.49; Ti -2.64 -0.55 -1.64"}}, "at the Ti vacancy": {"lone vacancy's formation energy, eV": {"r²SCAN": 0.96, "r²SCAN+rVV10": 1.18, "PBEsol": 2.03, "RPBE": 1.03}, "solution energy, with the making of the vacancy, eV": {"from F₂ gas": {"static": {"r²SCAN": 0.56, "r²SCAN+rVV10": 0.66, "PBEsol": 2.21, "RPBE": 1.45}, "with zero-point energies": {"r²SCAN": 0.6, "r²SCAN+rVV10": 0.7, "PBEsol": 2.25, "RPBE": 1.5}}, "from HF, leaving H₂": {"static": {"r²SCAN": 3.38, "r²SCAN+rVV10": 3.48, "PBEsol": 5.01, "RPBE": 4.15}, "with zero-point energies": {"r²SCAN": 3.34, "r²SCAN+rVV10": 3.44, "PBEsol": 4.97, "RPBE": 4.12}}}, "binding energy, eV": {"static": {"r²SCAN": 1.5, "r²SCAN+rVV10": 1.66, "PBEsol": 1.96, "RPBE": 1.43}, "with zero-point energies": {"r²SCAN": 1.5, "r²SCAN+rVV10": 1.66, "PBEsol": 1.96, "RPBE": 1.43}}, "agreement": "r²SCAN, r²SCAN+rVV10, PBEsol and RPBE put the static binding energy from 1.43 to 1.96 eV, a spread of 35% of r²SCAN's value.", "log₁₀ of the vacancies per host atom that would trap half of the guests": {"100 °C": {"r²SCAN": -20.9, "r²SCAN+rVV10": -23.1, "PBEsol": -27.1, "RPBE": -19.8}, "400 °C": {"r²SCAN": -11.8, "r²SCAN+rVV10": -13.0, "PBEsol": -15.2, "RPBE": -11.2}, "800 °C": {"r²SCAN": -7.6, "r²SCAN+rVV10": -8.4, "PBEsol": -9.7, "RPBE": -7.2}}, "in r²SCAN": {"form": "The guest lies 0.9 Å from the nearest site, which is one of Ti. Site with no atom of its own within 0.7 Å: Ti (0.9 Å from the guest).", "guest's nearest atoms' distances, Å": {"N": [2.16, 2.17, 2.17, 2.74, 2.78, 2.79], "Ta": [2.16, 2.21], "Ti": [2.2]}, "guest's Bader charge, e": -0.73, "guest's Bader volume, Å³": 8.6, "quanta of the guest's vibrations, meV": [34, 58, 60], "relaxation volume, Å³": 3.6, "strain energy of the fixed cell, eV": 0.01, "atoms around the guest (x y z from it, Å)": "N -0.58 0.62 1.98; Ta 1.48 -1.47 -0.56; N -0.60 -2.00 -0.59; N 2.00 0.61 -0.61; Ti -0.58 -1.48 1.52; Ta 1.51 0.55 1.52; N -0.53 0.53 -2.63; N 1.59 -1.62 1.61; N -2.69 0.51 -0.52; N -0.52 2.72 -0.48; Ti 1.58 0.51 -2.64; Ta -2.66 -1.57 -0.51; Ta -0.52 -1.54 -2.68; Ti -0.51 2.65 1.59; Ta 1.58 2.66 -0.49; Ta -2.64 0.54 1.62"}}}, "notes_on_the_results": {"doubts": ["In r²SCAN, vacancies of all its elements, in the crystal's own proportions, cost only -0.56 eV each. So the real crystal is probably full of them, and the ideal one may describe it poorly."]}, "run_times": ["a perfect crystal, relaxed in r²SCAN in VASP, 4 runs (1 to 8 atoms): 60 to 2,772 s each on 32 vCPUs (AMD EPYC, Intel Xeon).", "a perfect crystal, relaxed in PBEsol in VASP, 3 runs (1 to 8 atoms): 65 to 1,221 s each on 32 vCPUs (AMD EPYC, Intel Xeon).", "a perfect crystal, relaxed in RPBE in VASP, 3 runs (1 to 8 atoms): 53 to 1,261 s each on 32 vCPUs (AMD EPYC).", "a perfect crystal, relaxed in r²SCAN+rVV10 in VASP, 3 runs (1 to 8 atoms): 73 to 1,289 s each on 32 vCPUs (AMD EPYC).", "a reference gas, relaxed in r²SCAN in VASP, with its vibrations, 4 runs (2 atoms): 197 to 355 s each on 16 vCPUs (AMD EPYC, Intel Xeon).", "a reference gas, relaxed in PBEsol in VASP, with its vibrations, 4 runs (2 atoms): 131 to 195 s each on 16 vCPUs (AMD EPYC, Intel Xeon).", "a reference gas, relaxed in RPBE in VASP, with its vibrations, 4 runs (2 atoms): 90 to 185 s each on 16 vCPUs (AMD EPYC).", "a reference gas, relaxed in r²SCAN+rVV10 in VASP, with its vibrations, 4 runs (2 atoms): 550 to 1,448 s each on 16 vCPUs (AMD EPYC).", "single points in r²SCAN and r²SCAN+rVV10 in VASP, with Bader charges by critic2, and r²SCAN's levels on the fine mesh, 11 runs (127 to 129 atoms): 4,328 to 14,758 s each on 32 vCPUs (AMD EPYC, Intel Xeon).", "a PBEsol single point in VASP, on the coarse mesh, 11 runs (127 to 129 atoms): 885 to 1,478 s each on 16 vCPUs (AMD EPYC, Intel Xeon).", "a RPBE single point in VASP, on the coarse mesh, 11 runs (127 to 129 atoms): 801 to 1,638 s each on 16 vCPUs (AMD EPYC, Intel Xeon).", "a search for forms and paths with the learned potential PET-OMat-S 1.0, which only proposes structures (129 atoms): 684 s on 8 vCPUs (Intel Xeon).", "a search for forms and paths with the learned potential PET-MAD-S 1.6, which only proposes structures (129 atoms): 1,979 s on 8 vCPUs (AMD EPYC).", "the choice of the next runs, with any further paths from the learned potential PET-OMat-S 1.0, 5 runs: 2 to 3 s each on 4 vCPUs (AMD EPYC).", "a r²SCAN single point in VASP, to screen a proposed structure, 40 runs (127 to 129 atoms): 652 to 1,561 s each on 16 vCPUs (AMD EPYC, Intel Xeon).", "a r²SCAN relaxation in VASP, with the guest's force constants, 9 runs (128 to 129 atoms): 4,775 to 7,587 s each on 32 vCPUs (AMD EPYC, Intel Xeon).", "a r²SCAN search for a saddle in VASP, with the guest's force constants and a descent to its ends, 4 runs (129 atoms): 9,231 to 18,359 s each on 32 vCPUs (AMD EPYC).", "PBEsol single points in VASP, with and without spin, 5 runs (128 to 129 atoms): 1,999 to 3,136 s each on 16 vCPUs (AMD EPYC).", "a search for single sites' forms with the learned potential PET-MAD-S 1.6, which only proposes structures, 3 runs (127 atoms): 771 to 853 s each on 4 vCPUs (AMD EPYC).", "a search for single sites' forms with the learned potential PET-OMat-S 1.0, which only proposes structures, 6 runs (127 atoms): 65 to 611 s each on 4 vCPUs (AMD EPYC, Intel Xeon).", "a r²SCAN relaxation in VASP, 6 runs (127 atoms): 3,758 to 7,790 s each on 32 vCPUs (AMD EPYC, Intel Xeon).", "a search for the guest's forms at a vacancy with the learned potential PET-OMat-S 1.0, which only proposes structures, 6 runs (128 atoms): 171 to 862 s each on 8 vCPUs (AMD EPYC).", "a search for the guest's forms at a vacancy with the learned potential PET-MAD-S 1.6, which only proposes structures, 3 runs (128 atoms): 201 to 664 s each on 8 vCPUs (AMD EPYC, Intel Xeon)."]}